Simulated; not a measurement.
{"formula": "CmO(OH)", "space_group": "P2_1/m", "property": "Bader charges", "method": {"name": "r²SCAN, with Bader's analysis of the density", "program": "our DFT code", "known_error": "In our tests on over 100 crystals, our DFT code's and VASP's mean charges of an element differed by 0.01 e in the median, and by about 0.3 e at most, in perchlorates, where our DFT code's match a calculation with all the electrons."}, "notes": ["A Bader charge is not an oxidation state: in a salt it's usually smaller, and in an alloy it also counts how the atoms share the space.", "Our own script averages the atoms' charges, and gives any maximum of the density on a bond between two like atoms of a non-metal or metalloid to those atoms.", "The values leave out spin–orbit coupling.", "The remaining notes are on the crystal's structure and ground state.", "Nearly all the compounds of Cm from which the hull is built are copies of like elements' compounds, so a missing competing phase is likelier than usual.", "The gap in r²SCAN is typically 20 to 30% too narrow, by our tests.", "With spin–orbit coupling a gap in r²SCAN is usually too narrow, so it needn't be nearer the real one than the gap without.", "r²SCAN can choose the wrong magnetic order, or give one to a crystal that really has none."], "structure": {"cell": {"a": 4.39, "b": 3.795, "c": 6.23, "beta": 108.64}, "sites": [["Cm", "2e", 0.1642, 0.25, 0.3082], ["O", "2e", 0.7378, 0.25, 0.4576], ["O", "2e", 0.7427, 0.25, 0.9389], ["H", "2e", 0.5193, 0.25, 0.9289]], "relaxed_in": "r²SCAN", "starting_structure": "a guess, made by putting other elements into another crystal's structure, with its cell estimated from like compounds, by learned potentials and a fit to DFT's volumes"}, "values": {"mean_charges_e": {"Cm": 2.12, "O": -1.33, "H": 0.55}, "mean_basin_volumes_Å3": {"Cm": 17.5, "O": 14.5, "H": 2.8}}, "ground_state": {"method": "r²SCAN", "program": "our DFT code", "energy_above_hull_meV_per_atom": 0, "magnetic_order": "antiferromagnetic"}, "run_times": {"this_property": ["Our DFT code, r²SCAN single point with Bader charges (8 atoms, 350 k-points, spin-polarised): 76 s on 4 vCPUs (Intel Xeon)."]}}